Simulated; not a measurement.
{"material": "Pnnm NiSb₂(010) on Cmcm Sr₃Sn₂O₇(001)", "family": "metals on semiconductors and insulators", "design": {"substrate": "Sr3Sn2O7", "film": "NiSb2", "fit": 1}, "method": "One abrupt interface between two stoichiometric slabs in vacuum, at 0 K, with the film strained to the substrate. Indices are on the axes of each space group's standard setting. Each crystal was relaxed beforehand in r²SCAN+rVV10 in VASP. The learned potential PET-MAD ranked its faces and endings, and with D3 chose the arrangement, and but for magnetic metals and some other magnets set the film's thinning and inner displacements and each slab's far face, which DFT holds as they are. r²SCAN+rVV10 in our DFT code (PAW, 480 eV, dipole correction) relaxed up to 6 Å on each side of the interface, and the same atoms of each slab alone, for up to three pairs of endings. The values are those of the pair with the highest work of separation less the cost of its two cuts, which is the potential's less what the bare slabs gain in DFT. Band edges are those of the unstrained bulk crystals in HSE06, plus any spin–orbit shift from r²SCAN in VASP, lined up by the atoms' potentials in each slab's middle, and followed to the interface along any field there.", "check_against_measurements": {"summary": "The barriers were compared with published measurements on 249 pairs, whatever face was measured and with a pair's two barriers related by its measured gap, and were 0.45 eV off for electrons and 0.53 for holes (root mean square), with the largest misses on wide gaps. Their differences between two substrates under one metal beat predicting none, though for electrons only narrowly without the gaps of over 5 eV, but those between two metals on one substrate didn't: they were 0.44 eV off against 0.38, though 70% of those measured at 0.2 eV or more had the right sign. The works were compared with those of 62 pairs, mostly from liquid drops on ceramics or glass and then raised by 28% (the median by which the solid metals' calculated surface energies exceed their liquids' measured surface tensions), and were 0.76 J/m² too high on average, most of all on nitrides, SiC and diamond, and their differences were worse than predicting none (1.04 against 0.54 J/m²). The dipole is unchecked. Where two metals' barriers were calculated to differ by 0.65 eV or more, the measured difference was typically a third of that, so a ranking of metals is the calculation's, and may not hold in real contacts. The 25 electron barriers that were calculated at 0.6 eV or less, with 1.5 eV or more for holes, were 0.5 eV too low on average. About a fifth of the library was added after this comparison: most of its magnets, ordered alloys and semimetals, every crystal of over 24 atoms, and those with Pr, Nd or a noble gas. Eleven electron barriers with those metals, seven of them Cr's, were then 0.77 eV off, or 0.43 without Cr on BN, which was 2.2 eV too low. Three more were stopped unfinished.", "properties": {"electron barrier": {"bar": "missed, with an error in a change of substrate of 0.63 eV, against a bar of 0.40 and 1.31 for predicting no change", "least_change_taken_as_resolved": "0.65 eV"}, "hole barrier": {"bar": "missed, with an error in a change of substrate of 0.80 eV, against a bar of 0.40 and 1.71 for predicting no change", "least_change_taken_as_resolved": "0.8 eV"}}, "failed": {"a barrier's change between two metals on one substrate": "an error of 0.44 eV, against a bar of 0.40 and 0.38 for predicting no change", "work of separation": "an error in a change of 1.04 J/m², against a bar of 0.45 and 0.54 for predicting no change"}}, "known_limit": "Against measurements of liquid metals on crystals with a gap, this method's works of separation did worse than predicting no change. They are those of ideal, clean faces, and can be many times the measured ones, above all on diamond, SiC and nitrides. Our DFT code often warns that a k-mesh, which is shifted off Γ, lacks the crystal's symmetry. For 107 bulk crystals with that warning, the HSE06 gaps were within 0.1 eV of VASP's. Its effect on the slabs is untested.", "warnings": ["Nothing tests how far the two crystals would react in time, or whether this interface could be grown. Other faces, endings or oxygen contents can give very different values."], "caution": "Some of these results are doubtful; see the notes after them.", "substrate": {"formula": "Sr3Sn2O7", "space_group": "Cmcm", "lattice_lengths_A": [20.533, 5.791, 5.709], "face": "(001)", "cells_in_the_ending": 1, "outer_planes_before_relaxing": "O₂, Sr₃Sn₂O₃ at 1.4 Å, O₄ at 2.9 Å (the cut goes through a plane of O₄, and leaves it partly filled, with O₂)", "on_the_relaxed_bare_face": "each element's outermost atom lies at a depth of 0.0 Å for O, 0.8 Å for Sr and 1.0 Å for Sn", "hse06_gap_eV": 4.13, "r2scan_rvv10_gap_without_spin_orbit_coupling_eV": 3.16, "spin_orbit_coupling_included": true, "bare_ionisation_energy_eV": 7.42, "bare_electron_affinity_eV": 3.29}, "film": {"formula": "NiSb2", "space_group": "Pnnm", "lattice_lengths_A": [5.172, 6.294, 3.848], "face": "(010)", "cells_in_the_ending": 1, "outer_planes_before_relaxing": "Sb, Ni at 0.9 Å, Sb at 1.8 Å", "on_the_relaxed_bare_face": "each element's outermost atom lies at a depth of 0.0 Å for Sb and 1.1 Å for Ni", "note": "The lattice lengths are the unstrained crystal's, and the bare levels the strained film's.", "bare_work_function_eV": 4.71}, "fit": "6 cells of NiSb₂(010) on 2 of Sr₃Sn₂O₇(001), with [20-1] along [1-10], in 118.9 Å² and 240 atoms; the film is strained by +4.6% and −4.8% in the plane and +0.4% along its normal", "values": {"electron_barrier_eV": 0.65, "hole_barrier_eV": 3.48, "work_of_separation_J_per_m2": 0.95, "shortest_distance_across_A": 2.02, "interface_dipole_eV": 0.77}, "standard_errors": {}, "definitions": {"electron_barrier_eV": "The substrate's conduction edge less the Fermi level.", "hole_barrier_eV": "The Fermi level less the substrate's valence edge.", "work_of_separation_J_per_m2": "The energy to part the interface into two relaxed slabs, with the film still strained.", "shortest_distance_across_A": "The shortest distance between an atom of the substrate and one of the film.", "interface_dipole_eV": "How far joining raises the film's levels against the substrate's, from where a common vacuum level puts them."}, "search": ["the learned potential PET-MAD, with D3's dispersion, relaxed 32 placings, and has a work of separation of 0.99 J/m² for this one", "Sr₃Sn₂O₇ ends, before relaxing and in one cell of its face, in O₂, Sr₃Sn₂O₃ at 1.4 Å, O₄ at 2.9 Å (the cut goes through a plane of O₄, and leaves it partly filled, with O₂)", "NiSb₂ ends, before relaxing and in one cell of its face, in Sb, Ni at 0.9 Å, Sb at 1.8 Å"], "other_endings": [], "bonding": "shortest distance across 2.02 Å (Sb–O, the film's atom first); contacts within 1.17 times their covalent radii and 0.7 Å of both atoms' shortest: Sb–O 3.4 per nm² at 2.02–2.06 Å, Sb–Sn 1.7 per nm² at 2.93–2.95 Å", "structure": {"cell_A": [[2.895, 10.266, 0.0], [-11.582, 0.0, 0.0], [0.0, 0.0, 46.08]], "symbols": "O O Sr Sr Sr Sn Sn O O O O O O O Sr Sr Sr Sn Sn O O O O O O O Sr Sr Sr Sn Sn O O O O O O O Sr Sr Sr Sn Sn O O O O O O O Sr Sr Sr Sn Sn O O O O O O O Sr Sr Sr Sn Sn O O O O O O O Sr Sr Sr Sn Sn O O O O O O O Sr Sr Sr Sn Sn O O O O O O O Sr Sr Sr Sn Sn O O O O O O O Sr Sr Sr Sn Sn O O O O O O O Sr Sr Sr Sn Sn O O O O O O O Sr Sr Sr Sn Sn O O O O O O O Sr Sr Sr Sn Sn O O O O O O O Sr Sr Sr Sn Sn O O O O O Sb Ni Sb Sb Ni Sb Sb Ni Sb Sb Ni Sb Sb Ni Sb Sb Ni Sb Sb Ni Sb Sb Ni Sb Sb Ni Sb Sb Ni Sb Sb Ni Sb Sb Ni Sb Sb Ni Sb Sb Ni Sb Sb Ni Sb Sb Ni Sb Sb Ni Sb Sb Ni Sb Sb Ni Sb Sb Ni Sb Sb Ni Sb Sb Ni Sb Sb Ni Sb Sb Ni Sb", "substrate_atoms": 168, "positions_from_the_learned_potential_A": [[-6.16, 2.03, 6.84], [-3.27, 8.23, 6.84], [-1.44, 0.0, 7.8], [-1.51, 3.87, 7.96], [-4.4, 6.4, 7.96], [-4.5, 1.95, 7.89], [-7.39, 8.32, 7.89], [-1.02, 10.26, 7.48], [-4.17, 3.96, 8.01], [-1.28, 6.3, 8.0], [-2.68, 8.6, 9.56], [-5.58, 1.66, 9.56], [-2.75, 1.95, 9.13], [-5.64, 8.31, 9.13], [-1.4, 10.27, 10.91], [-7.27, 6.48, 10.72], [-4.38, 3.78, 10.72], [-4.33, 8.29, 10.74], [-1.44, 1.97, 10.74], [1.09, 10.27, 10.97], [-4.1, 6.25, 10.62], [-6.99, 4.01, 10.62], [-5.79, 1.73, 12.2], [-2.9, 8.54, 12.2], [-5.79, 8.0, 12.2], [-2.9, 2.26, 12.2], [-1.43, 0.0, 13.63], [-1.39, 3.84, 13.63], [-4.28, 6.43, 13.63], [-4.34, 2.02, 13.63], [-7.23, 8.25, 13.63], [-3.96, 0.0, 13.63], [-4.65, 4.05, 13.63], [-1.76, 6.22, 13.63], [-2.9, 8.54, 15.06], [-5.79, 1.73, 15.06], [-2.9, 2.26, 15.06], [-5.79, 8.0, 15.06], [-4.36, 0.0, 16.48], [-7.3, 6.43, 16.48], [-4.41, 3.84, 16.48], [-4.35, 8.25, 16.48], [-1.45, 2.02, 16.48], [-1.83, 0.0, 16.48], [-4.03, 6.22, 16.48], [-6.93, 4.05, 16.48], [-5.79, 1.73, 17.91], [-2.9, 8.54, 17.91], [-5.79, 8.0, 17.91], [-2.9, 2.26, 17.91], [-1.43, 0.0, 19.34], [-1.39, 3.84, 19.34], [-4.28, 6.43, 19.34], [-4.34, 2.02, 19.34], [-7.23, 8.25, 19.34], [-3.96, 0.0, 19.34], [-4.65, 4.05, 19.34], [-1.76, 6.22, 19.34], [-2.9, 8.54, 20.76], [-5.79, 1.73, 20.76], [-2.9, 2.26, 20.76], [-5.79, 8.0, 20.76], [-1.48, 10.26, 22.29], [-7.3, 6.43, 22.12], [-4.41, 3.82, 22.17], [-4.34, 8.26, 22.2], [-1.49, 1.99, 22.16], [1.07, 10.26, 22.14], [-4.07, 6.24, 22.27], [-6.97, 4.04, 22.29], [-5.97, 1.77, 23.86], [-3.06, 8.52, 23.87], [-5.91, 8.16, 23.52], [-3.05, 2.09, 23.53], [1.29, 10.24, 24.9], [-1.47, 3.9, 24.77], [-4.21, 6.42, 24.92], [-4.3, 2.06, 25.17], [-7.25, 8.21, 24.99], [-1.25, 10.26, 25.13], [-4.56, 4.07, 24.84], [-1.61, 6.23, 24.75], [-2.37, 2.14, 26.16], [-5.66, 8.08, 26.26], [-0.37, 2.03, 6.84], [-9.06, 8.23, 6.84], [-7.23, 0.0, 7.8], [-7.3, 3.87, 7.96], [1.39, 6.4, 7.96], [-10.29, 1.95, 7.89], [-1.6, 8.32, 7.89], [-6.81, 10.26, 7.48], [-9.96, 3.96, 8.01], [-7.07, 6.3, 8.0], [-8.48, 8.6, 9.56], [0.21, 1.66, 9.56], [-8.54, 1.95, 9.13], [0.15, 8.31, 9.13], [-7.19, 10.27, 10.91], [-1.48, 6.48, 10.72], [-10.17, 3.78, 10.72], [1.46, 8.29, 10.74], [-7.23, 1.97, 10.74], [-4.7, 10.27, 10.97], [1.69, 6.25, 10.62], [-1.2, 4.01, 10.62], [-0.0, 1.73, 12.2], [-8.69, 8.54, 12.2], [-0.0, 8.0, 12.2], [-8.69, 2.26, 12.2], [-7.22, 0.0, 13.63], [-7.18, 3.84, 13.63], [1.51, 6.43, 13.63], [-10.13, 2.02, 13.63], [-1.44, 8.25, 13.63], [-9.75, 0.0, 13.63], [1.14, 4.05, 13.63], [-7.55, 6.22, 13.63], [-8.69, 8.54, 15.06], [-0.0, 1.73, 15.06], [-8.69, 2.26, 15.06], [-0.0, 8.0, 15.06], [-10.15, 0.0, 16.48], [-1.51, 6.43, 16.48], [-10.2, 3.84, 16.48], [1.44, 8.25, 16.48], [-7.24, 2.02, 16.48], [-7.62, 0.0, 16.48], [-9.82, 6.22, 16.48], [-1.14, 4.05, 16.48], [-0.0, 1.73, 17.91], [-8.69, 8.54, 17.91], [-0.0, 8.0, 17.91], [-8.69, 2.26, 17.91], [-7.22, 0.0, 19.34], [-7.18, 3.84, 19.34], [1.51, 6.43, 19.34], [-10.13, 2.02, 19.34], [-1.44, 8.25, 19.34], [-9.75, 0.0, 19.34], [1.14, 4.05, 19.34], [-7.55, 6.22, 19.34], [-8.69, 8.54, 20.76], [-0.0, 1.73, 20.76], [-8.69, 2.26, 20.76], [-0.0, 8.0, 20.76], [-7.24, 10.25, 22.11], [-1.51, 6.46, 22.15], [-10.22, 3.81, 22.08], [1.42, 8.26, 22.16], [-7.24, 2.01, 22.2], [-7.58, 0.0, 22.2], [1.7, 6.22, 22.21], [-1.19, 4.03, 22.22], [-0.15, 1.67, 23.71], [-8.81, 8.54, 23.71], [-0.12, 8.2, 23.54], [-8.8, 2.1, 23.52], [-7.39, 0.01, 25.03], [-7.14, 3.88, 24.96], [1.42, 6.3, 24.74], [-10.17, 2.02, 24.96], [-1.36, 8.21, 25.19], [-7.19, 10.25, 25.25], [0.99, 3.97, 24.84], [-7.63, 6.24, 24.87], [-8.65, 2.27, 26.27], [0.65, 8.15, 26.18], [-7.77, 4.59, 39.24], [-9.67, 3.42, 38.13], [-7.71, 1.85, 37.6], [-9.9, 4.61, 36.0], [-7.53, 0.91, 35.15], [-9.5, 2.34, 34.27], [-7.81, 4.94, 32.86], [-9.69, 3.49, 31.98], [-7.72, 2.04, 31.21], [-9.92, 4.65, 29.65], [-7.46, 0.85, 29.05], [-9.34, 2.18, 28.19], [-8.25, 9.73, 39.24], [1.42, 8.55, 38.13], [-8.19, 6.99, 37.6], [1.2, 9.74, 36.0], [-8.01, 6.04, 35.15], [1.6, 7.48, 34.27], [-8.31, 10.06, 32.89], [1.4, 8.6, 32.01], [-8.22, 7.17, 31.1], [1.2, 9.69, 29.7], [-8.05, 6.09, 28.84], [1.41, 7.44, 27.95], [-0.04, 4.59, 39.24], [-1.95, 3.42, 38.13], [0.01, 1.85, 37.6], [-2.18, 4.61, 36.0], [0.19, 0.91, 35.15], [-1.78, 2.34, 34.27], [-0.09, 4.9, 32.9], [-1.98, 3.48, 32.0], [0.01, 2.05, 31.14], [-2.21, 4.59, 29.65], [0.21, 0.9, 28.92], [-1.87, 2.13, 28.11], [-0.53, 9.73, 39.24], [-2.44, 8.55, 38.13], [-0.47, 6.99, 37.6], [-2.66, 9.74, 36.0], [-0.29, 6.04, 35.15], [-2.26, 7.48, 34.27], [-0.59, 10.02, 32.92], [-2.47, 8.58, 32.03], [-0.5, 7.16, 31.2], [-2.66, 9.58, 29.66], [-0.34, 6.08, 28.98], [-2.25, 7.35, 27.89], [-3.9, 4.59, 39.24], [-5.81, 3.42, 38.13], [-3.85, 1.85, 37.6], [-6.04, 4.61, 36.0], [-3.67, 0.91, 35.15], [-5.64, 2.34, 34.27], [-3.96, 4.91, 32.9], [-5.84, 3.49, 31.97], [-3.88, 2.05, 31.23], [-6.03, 4.46, 29.51], [-3.69, 0.85, 29.11], [-5.54, 2.01, 27.89], [-4.39, 9.73, 39.24], [-6.3, 8.55, 38.13], [-4.33, 6.99, 37.6], [-6.52, 9.74, 36.0], [-4.15, 6.04, 35.15], [-6.12, 7.48, 34.27], [-4.44, 10.02, 32.91], [-6.34, 8.61, 32.0], [-4.36, 7.15, 31.17], [-6.51, 9.69, 29.68], [-4.15, 6.04, 28.94], [-6.05, 7.34, 28.12]], "relaxed_positions_A": [[-6.16, 2.03, 6.84], [-3.27, 8.23, 6.84], [-1.44, 0.0, 7.8], [-1.51, 3.87, 7.96], [-4.4, 6.4, 7.96], [-4.5, 1.95, 7.89], [-7.39, 8.32, 7.89], [-1.02, 10.26, 7.48], [-4.17, 3.96, 8.01], [-1.28, 6.3, 8.0], [-2.68, 8.6, 9.56], [-5.58, 1.66, 9.56], [-2.75, 1.95, 9.13], [-5.64, 8.31, 9.13], [-1.4, 10.27, 10.91], [-7.27, 6.48, 10.72], [-4.38, 3.78, 10.72], [-4.33, 8.29, 10.74], [-1.44, 1.97, 10.74], [1.09, 10.27, 10.97], [-4.1, 6.25, 10.62], [-6.99, 4.01, 10.62], [-5.79, 1.73, 12.2], [-2.9, 8.54, 12.2], [-5.79, 8.0, 12.2], [-2.9, 2.26, 12.2], [-1.43, 0.0, 13.63], [-1.39, 3.84, 13.63], [-4.28, 6.43, 13.63], [-4.34, 2.02, 13.63], [-7.23, 8.25, 13.63], [-3.96, 0.0, 13.63], [-4.65, 4.05, 13.63], [-1.76, 6.22, 13.63], [-2.9, 8.54, 15.06], [-5.79, 1.73, 15.06], [-2.9, 2.26, 15.06], [-5.79, 8.0, 15.06], [-4.36, 0.0, 16.48], [-7.3, 6.43, 16.48], [-4.41, 3.84, 16.48], [-4.35, 8.25, 16.48], [-1.45, 2.02, 16.48], [-1.83, 0.0, 16.48], [-4.03, 6.22, 16.48], [-6.93, 4.05, 16.48], [-5.79, 1.73, 17.91], [-2.9, 8.54, 17.91], [-5.79, 8.0, 17.91], [-2.9, 2.26, 17.91], [-1.43, 0.0, 19.34], [-1.39, 3.84, 19.34], [-4.28, 6.43, 19.34], [-4.34, 2.02, 19.34], [-7.23, 8.25, 19.34], [-3.96, 0.0, 19.34], [-4.65, 4.05, 19.34], [-1.76, 6.22, 19.34], [-2.9, 8.54, 20.76], [-5.79, 1.73, 20.76], [-2.9, 2.26, 20.76], [-5.79, 8.0, 20.76], [-1.49, 10.26, 22.35], [-7.31, 6.43, 22.14], [-4.42, 3.82, 22.19], [-4.34, 8.26, 22.2], [-1.49, 2.0, 22.17], [1.07, 10.26, 22.11], [-4.06, 6.24, 22.23], [-6.97, 4.03, 22.24], [-5.96, 1.75, 23.82], [-3.05, 8.53, 23.83], [-5.9, 8.13, 23.51], [-3.04, 2.1, 23.52], [1.3, 10.26, 24.93], [-1.44, 3.92, 24.78], [-4.19, 6.41, 24.93], [-4.29, 2.07, 25.18], [-7.25, 8.19, 24.98], [-1.21, 10.26, 25.05], [-4.56, 4.07, 24.79], [-1.61, 6.23, 24.71], [-2.37, 2.16, 26.12], [-5.66, 8.04, 26.25], [-0.37, 2.03, 6.84], [-9.06, 8.23, 6.84], [-7.23, 0.0, 7.8], [-7.3, 3.87, 7.96], [1.39, 6.4, 7.96], [-10.29, 1.95, 7.89], [-1.6, 8.32, 7.89], [-6.81, 10.26, 7.48], [-9.96, 3.96, 8.01], [-7.07, 6.3, 8.0], [-8.48, 8.6, 9.56], [0.21, 1.66, 9.56], [-8.54, 1.95, 9.13], [0.15, 8.31, 9.13], [-7.19, 10.27, 10.91], [-1.48, 6.48, 10.72], [-10.17, 3.78, 10.72], [1.46, 8.29, 10.74], [-7.23, 1.97, 10.74], [-4.7, 10.27, 10.97], [1.69, 6.25, 10.62], [-1.2, 4.01, 10.62], [0.0, 1.73, 12.2], [-8.69, 8.54, 12.2], [0.0, 8.0, 12.2], [-8.69, 2.26, 12.2], [-7.22, 0.0, 13.63], [-7.18, 3.84, 13.63], [1.51, 6.43, 13.63], [-10.13, 2.02, 13.63], [-1.44, 8.25, 13.63], [-9.75, 0.0, 13.63], [1.14, 4.05, 13.63], [-7.55, 6.22, 13.63], [-8.69, 8.54, 15.06], [0.0, 1.73, 15.06], [-8.69, 2.26, 15.06], [0.0, 8.0, 15.06], [-10.15, 0.0, 16.48], [-1.51, 6.43, 16.48], [-10.2, 3.84, 16.48], [1.44, 8.25, 16.48], [-7.24, 2.02, 16.48], [-7.62, 0.0, 16.48], [-9.82, 6.22, 16.48], [-1.14, 4.05, 16.48], [0.0, 1.73, 17.91], [-8.69, 8.54, 17.91], [0.0, 8.0, 17.91], [-8.69, 2.26, 17.91], [-7.22, 0.0, 19.34], [-7.18, 3.84, 19.34], [1.51, 6.43, 19.34], [-10.13, 2.02, 19.34], [-1.44, 8.25, 19.34], [-9.75, 0.0, 19.34], [1.14, 4.05, 19.34], [-7.55, 6.22, 19.34], [-8.69, 8.54, 20.76], [0.0, 1.73, 20.76], [-8.69, 2.26, 20.76], [0.0, 8.0, 20.76], [-7.24, 10.25, 22.17], [-1.52, 6.47, 22.17], [-10.22, 3.81, 22.11], [1.41, 8.27, 22.17], [-7.24, 2.0, 22.2], [-7.59, -0.0, 22.15], [1.71, 6.23, 22.18], [-1.18, 4.02, 22.19], [-0.14, 1.67, 23.7], [-8.8, 8.55, 23.7], [-0.1, 8.19, 23.54], [-8.81, 2.11, 23.5], [-7.37, 0.0, 25.09], [-7.12, 3.88, 24.97], [1.43, 6.3, 24.75], [-10.16, 2.02, 24.97], [-1.34, 8.21, 25.22], [-7.09, 10.24, 25.13], [1.01, 3.97, 24.79], [-7.63, 6.23, 24.78], [-8.61, 2.28, 26.25], [0.68, 8.17, 26.16], [-7.75, 4.6, 39.2], [-9.66, 3.42, 38.09], [-7.7, 1.86, 37.56], [-9.89, 4.61, 35.96], [-7.52, 0.91, 35.12], [-9.49, 2.35, 34.24], [-7.78, 4.96, 32.82], [-9.68, 3.5, 31.97], [-7.7, 2.05, 31.19], [-9.91, 4.64, 29.63], [-7.43, 0.82, 29.03], [-9.29, 2.15, 28.18], [-8.24, 9.73, 39.2], [1.44, 8.55, 38.09], [-8.18, 6.99, 37.56], [1.21, 9.74, 35.96], [-8.0, 6.04, 35.12], [1.61, 7.48, 34.24], [-8.28, 10.08, 32.84], [1.42, 8.63, 31.99], [-8.22, 7.19, 31.06], [1.23, 9.71, 29.68], [-8.03, 6.07, 28.81], [1.46, 7.45, 27.93], [-0.03, 4.6, 39.2], [-1.94, 3.42, 38.09], [0.03, 1.86, 37.56], [-2.17, 4.61, 35.96], [0.2, 0.91, 35.12], [-1.77, 2.35, 34.24], [-0.07, 4.92, 32.87], [-1.96, 3.48, 31.97], [0.02, 2.06, 31.08], [-2.19, 4.59, 29.62], [0.24, 0.9, 28.83], [-1.84, 2.1, 28.07], [-0.51, 9.73, 39.2], [-2.42, 8.55, 38.09], [-0.46, 6.99, 37.56], [-2.65, 9.74, 35.96], [-0.28, 6.04, 35.12], [-2.25, 7.48, 34.24], [-0.56, 10.04, 32.89], [-2.45, 8.59, 32.01], [-0.48, 7.18, 31.16], [-2.62, 9.59, 29.65], [-0.31, 6.07, 28.94], [-2.22, 7.32, 27.88], [-3.89, 4.6, 39.2], [-5.8, 3.42, 38.09], [-3.84, 1.86, 37.56], [-6.03, 4.61, 35.96], [-3.66, 0.91, 35.12], [-5.63, 2.35, 34.24], [-3.93, 4.91, 32.86], [-5.82, 3.51, 31.96], [-3.87, 2.05, 31.18], [-6.02, 4.44, 29.42], [-3.66, 0.83, 29.06], [-5.53, 1.94, 27.83], [-4.38, 9.73, 39.2], [-6.28, 8.55, 38.09], [-4.32, 6.99, 37.56], [-6.51, 9.74, 35.96], [-4.14, 6.04, 35.12], [-6.11, 7.48, 34.24], [-4.42, 10.03, 32.88], [-6.32, 8.62, 31.98], [-4.34, 7.16, 31.14], [-6.5, 9.69, 29.64], [-4.11, 6.02, 28.9], [-6.01, 7.31, 28.13]], "largest_force_eV_per_A": 0.061}, "notes_on_the_results": {"warnings": ["Sr₃Sn₂O₇'s bare levels, and so the dipole, are those of its partly filled plane, and may be far from a real surface's. So may the line-up, where the crystals hardly bond."]}, "run_times": ["structure search with the learned potential PET-MAD and D3 (240 atoms): 617 s on 16 vCPUs (AMD EPYC).", "r²SCAN+rVV10 potentials and edges of a bulk crystal in our DFT code (24 atoms): 11 s on 16 vCPUs (AMD EPYC).", "HSE06 band edges of a bulk crystal in our DFT code (24 atoms): 8 s on 60 vCPUs (AMD EPYC).", "r²SCAN+rVV10 relaxation of a slab in our DFT code, 3 runs (72 to 240 atoms): 170 to 3,209 s each on 16 vCPUs (Intel Xeon).", "r²SCAN+rVV10 single point of a slab in our DFT code, 2 runs (168 to 240 atoms): 133 to 416 s each on 60 vCPUs (AMD EPYC).", "r²SCAN+rVV10 single point of a slab in our DFT code (72 atoms): 221 s on 16 vCPUs (Intel Xeon)."]}